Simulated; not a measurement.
{"film": "amorphous In–Ga–Zn oxide (In:Ga:Zn = 2:1:3)", "defect": "an added N₂ molecule", "series": "N₂ molecules in amorphous In–Ga–Zn oxide (In:Ga:Zn = 2:1:3), from site to site", "method": "Plane-wave PAW DFT in our DFT code, at the one k-point (¼, ¼, ¼) and at the film's own fixed lattice. r²SCAN found the structures, with the middle of a smooth cutoff at 330 eV in the searches and then at 540 eV. HSE06, DD-PBE0 and HISS are single points at those structures, at 510 eV. DD-PBE0 has 1/ε∞ = 0.26 of exact exchange, by the film's calculated ε∞, and HISS is a double range-separated hybrid. An even number of electrons was relaxed without spin, and then tested for a lower magnetic state in r²SCAN, but not in the hybrids. \"HSE06, relaxed\" is no single point, but has each structure converged again in HSE06. At each charge DFT relaxed starting structures about the site. Where a first round of those gave a form of the wanted sort, with an even number of electrons, a learned potential proposed more. The lowest form of that sort was taken, which needn't be the lowest in the cell. Where hops were searched, it then settled, step by step, into any lower minimum that it reaches with its charge kept, either over less than 0.2 eV or, if that minimum is no hop away, by a way no higher than its lowest hop. The film wasn't annealed about it. Only whole, neutral N₂ was searched. The first starts lay within about 3.5 Å of the chosen O, and were followed wherever they relaxed to. No dispersion correction was added, which would lower a molecule's energy in the film. Its turning and rattling are treated as harmonic vibrations, which is crude in a wide void. A hop moves the defect by over 1.5 Å, or changes which anions are bonded to each other. It keeps its charge all the way, and in r²SCAN has a barrier back of at least 0.15 eV. Ways on which the charge leaves for a band weren't aimed at, and don't count. A hop may only cross the void that it's in, and leaving that can take several times as much, so the lowest doesn't show how mobile it is. It starts beside its cell's widest void, so the barriers to leaving that are probably higher than those between narrower places. A hop's barrier is r²SCAN's highest saddle over the start, with no zero-point energy or correction for images. Where it has several, those within 0.1 eV of that one were tested too, and some lower ones, as where its prefactor is large. Its rate adds the waiting time over any of them that lengthens the wait by a quarter or more in some method. An untested one may still be the slowest. A rate is along that one way, and counts no time in any minimum but the start. A hop's end may fall further. A single hop may be undone, so these aren't the activation energies of diffusion. Climbing-image nudged elastic bands (NEBs) ran towards the likeliest neighbouring minima. A saddle was sought at each hump, and any that converged was relaxed down both sides, until saddles, or NEBs with no hump, joined the two ends, or a few rounds had run. The lowest hops found are given, with each sort of end in turn. Rates are from harmonic transition-state theory with quantum modes and no thermal expansion, times Skodje and Truhlar's tunnelling factor for a parabolic barrier. A prefactor is one saddle's rate divided by exp(−barrier/kT), so it includes the zero-point energy, which the barrier leaves out. Every method's rate has r²SCAN's prefactor, in which any other mode within 15 cm⁻¹ of zero counts as 15. The modes are the whole cell's, at the lower cutoff. Structures and charges are r²SCAN's. A way that was still unjoined after a few rounds of NEBs was dropped, unless those put it under every joined hop, in which case more were run. In, Ga and Zn count as bonded to O, F or N within 2.65, 2.35 and 2.5 Å, and to Cl within 0.35 more. Two anions are bonded within 2.1 Å, or 2.3 with Cl. A metal's count of O leaves out an added O₂. Its bond to O is broken or made if it passes that length by 0.15 Å on both sides.", "film's_making": "The film is modelled by 7 cubic, periodic and stoichiometric cells of 162 atoms, with no surface and no hydrogen of their own. A learned potential cooled each from a melt, at 10 K/ps from 1,900 to 700 K, at no pressure. 3 more of this film's cells were dropped for beginning to crystallise. r²SCAN relaxed the cells to zero pressure, though a cube keeps a shear stress of about 1 GPa, and aged them: it put a vacancy (neutral, and +2) or a proton at each O, or a hydride beside each metal atom, relaxed, undid that and relaxed again, and kept any form that was over 0.04 eV lower with no O–O or metal–metal bond. A wider search can still find lower ones. A sputtered or ALD film isn't made so, and its structure may differ.", "known_errors": "At 14 sites of seven such defects in two compositions, r²SCAN's search was repeated with about twice the starts and paths. Two, of F and Cl in an O's place, found lower starts and hadn't ended. Of the others' 14 lowest barriers, eight stayed within 0.05 eV, and six fell, by 3 to 23%, so a lower hop is often missed. Converged again in cells four times as large, in r²SCAN at the lower cutoff, 13 barriers moved by 0.06 eV (root mean square; 4% of their mean), and one of them by about 20%. Another, which moves 26 atoms, didn't converge there. At the same structures, 94 r²SCAN barriers, none of them O₂'s, differed in VASP by 0.05 eV (root mean square; 4% of their mean), and the oxide ion's by 9%. Against the RPA at the same structures, 131 barriers of F, Cl, N₂ and the oxide ion differed by 8% in r²SCAN, 4% in HSE06, 5% in DD-PBE0 and 14% in HISS (root mean squares, over their mean of 1.3 eV). These defects' prefactors weren't tested, and nor was the harmonic approximation.", "lab_check": "We know of no measured barrier or rate that is surely this defect's, so these values are unchecked.", "cell": {"atoms": "In24 Ga12 Zn36 O90", "side_Å": 12.56, "film's_density_g/cm³": 6.06}, "site": "cell 1, site 151, an O that was chosen beside its cell's widest void", "charges": [{"charge": "0", "start": {"it_is": "an N₂ molecule", "bonds": ["N–N at 1.101 Å"], "its_anions": [{"atom": "N", "its_metals_(and_how_many_O_each_has)": "Zn at 2.24 Å (4 O), Zn at 2.46 Å (4 O)", "Bader_charge_e": -0.13}, {"atom": "N", "its_metals_(and_how_many_O_each_has)": "none", "Bader_charge_e": -0.02}]}, "search": "12 relaxations at neighbouring places, 16 NEBs and 7 saddles, some of which may be the same", "hops": [{"hop": "N₂ moves to another place", "its_move_Å": 3.24, "saddles_on_the_way": 2, "film's_change": {"furthest_move": "N by 3.42 Å", "move_over_0.5_Å": "2 N, 7 O, 2 Zn, 2 In and 2 Ga", "bonds_broken": "6 In–O and 1 Zn–O", "bonds_made": "4 In–O, 1 Ga–O and 3 Zn–O"}, "saddle": {"its_unstable_mode_moves_most": "O", "bonds": ["N–N at 1.097 Å"], "its_anions": [{"atom": "N", "its_metals_(and_how_many_O_each_has)": "In at 2.55 Å (6 O)", "Bader_charge_e": 0.01}, {"atom": "N", "its_metals_(and_how_many_O_each_has)": "In at 2.41 Å (5 O)", "Bader_charge_e": -0.14}], "moving_O's_metals": "Ga at 1.81 Å (4 O), Ga at 1.88 Å (5 O), Zn at 1.94 Å (4 O)", "atoms_within_3.5_Å_of_the_moving_O_xyz": "O 0.00 0.00 0.00; Ga 0.94 1.11 1.08; Ga -1.50 -0.92 0.66; Zn 0.91 -0.67 -1.58; O -0.33 -2.25 1.26; Zn 1.46 -1.59 1.52; O -2.56 -0.44 -0.76; O 1.28 2.41 -0.13; O 2.50 0.12 1.29; O -0.01 1.54 2.58; Zn -0.45 2.90 -0.96; O 0.60 -2.72 -1.51; O -0.16 -0.55 -3.23; O 2.78 -0.24 -1.73; O -2.72 -0.10 1.85; O -1.28 1.89 -2.42", "imaginary_wavenumber_cm⁻¹": 53}, "end": {"it_is": "an N₂ molecule", "bonds": ["N–N at 1.097 Å"], "its_anions": [{"atom": "N", "its_metals_(and_how_many_O_each_has)": "In at 2.55 Å (5 O)", "Bader_charge_e": -0.01}, {"atom": "N", "its_metals_(and_how_many_O_each_has)": "In at 2.44 Å (5 O)", "Bader_charge_e": -0.1}]}, "end_over_the_start_eV": {"r²SCAN": 0.78, "HSE06": 0.52, "DD-PBE0": 0.5, "HISS": 0.29, "HSE06, relaxed": 0.52}, "barrier_eV": {"r²SCAN": 1.42, "HSE06": 1.29, "DD-PBE0": 1.28, "HISS": 1.22}, "barrier's_range_across_methods": {"eV": 0.2, "percent_of_their_mean": 15}, "zero-point_change_eV": 0.01, "rates": {"100 °C": {"prefactor_THz": 2.1, "log10_of_the_rate_per_second": {"r²SCAN": -6.8, "HSE06": -5.1, "DD-PBE0": -5.0, "HISS": -4.2}, "range_in_decades": 2.7}, "250 °C": {"prefactor_THz": 2.3, "log10_of_the_rate_per_second": {"r²SCAN": -1.3, "HSE06": -0.1, "DD-PBE0": 0.0, "HISS": 0.6}, "range_in_decades": 1.9}, "400 °C": {"prefactor_THz": 2.4, "log10_of_the_rate_per_second": {"r²SCAN": 1.8, "HSE06": 2.7, "DD-PBE0": 2.8, "HISS": 3.2}, "range_in_decades": 1.5}}, "notes": ["At the saddle, relaxing in HSE06 led to another structure, with a move of 0.6 Å, so that has no value.", "Much of the cell rearranges on the way, so its barrier and prefactor may depend strongly on the cell's size."]}], "barriers_of_the_other_hops_that_were_found,_in_r²SCAN_at_the_lower_cutoff_eV": [1.95, 2.26, 2.88]}], "note_on_the_runs": "A run of rough relaxations has up to four, with the time of all and the steps of the longest.", "run_times": ["rough r²SCAN relaxations of a search, in our DFT code, 3 runs (164 atoms): 828 to 869 s each on 4 vCPUs (AMD EPYC, AMD EPYC 9755, Intel Xeon).", "rough r²SCAN bands, with their saddles and descents, in our DFT code, 16 runs (164 atoms): 200 to 4,334 s each on 4 vCPUs (AMD EPYC, AMD EPYC 9755, Intel Xeon).", "r²SCAN saddle search and single point, in our DFT code (164 atoms): 207 s on 8 vCPUs (AMD EPYC).", "single points in HSE06, DD-PBE0, HISS, with the search for lower states, in our DFT code, 2 runs (164 atoms): 676 to 1,124 s each on 16 vCPUs (AMD EPYC, AMD EPYC 9755).", "HSE06 saddle search and single point, in our DFT code (164 atoms): 5,756 s on 16 vCPUs (Intel Xeon).", "r²SCAN relaxation and single point, in our DFT code (164 atoms): 357 s on 8 vCPUs (Intel Xeon).", "HSE06 relaxation and single point, in our DFT code (164 atoms): 592 s on 16 vCPUs (Intel Xeon).", "the whole cell's rough r²SCAN force constants, by finite differences, in our DFT code, 2 runs (164 atoms): 13,517 to 18,602 s each on 4 vCPUs (AMD EPYC 9755)."]}